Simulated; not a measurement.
{"material": "Fddd Sc₂Se₃(001) on Cmcm TlI(001)", "family": "junctions of semiconductors and insulators", "design": {"substrate": "TlI", "film": "Sc2Se3", "fit": 1}, "method": "One abrupt interface between two stoichiometric slabs in vacuum, at 0 K, with the film strained to the substrate. Indices are on the axes of each space group's standard setting. Each crystal was relaxed beforehand in r²SCAN+rVV10 in VASP. The learned potential PET-MAD ranked its faces and endings, and with D3 chose the arrangement, and but for magnetic metals and some other magnets set the film's thinning and inner displacements and each slab's far face, which DFT holds as they are. r²SCAN+rVV10 in our DFT code (PAW, 480 eV, dipole correction) relaxed up to 6 Å on each side of the interface, and the same atoms of each slab alone, for up to three pairs of endings. The values are those of the pair with the highest work of separation less the cost of its two cuts, which is the potential's less what the bare slabs gain in DFT. Band edges are those of the unstrained bulk crystals in HSE06, plus any spin–orbit shift, lined up by the atoms' potentials in each slab's middle, and followed to the interface along any field there. The spin–orbit shifts of TlI are HSE06's own, on that build. They're how far the whole zone's edges move, against the mean potential, when the coupling is turned on. The spin–orbit shifts of Sc₂Se₃ are from r²SCAN in VASP. For Sc₂Se₃, VASP's first run ended with a residual of over 0.02 in its density, so the shifts are a second's, which left the kinetic energy's density unmixed.", "check_against_measurements": {"summary": "The valence offsets were compared with published measurements on 103 pairs, whatever face was measured, and the conduction offsets on 40, many of them derived from measured gaps. They were 0.91 and 0.93 eV off (root mean square). Half of the valence offsets were within 0.38 eV, but 19 missed by over 1 eV, and the worst by 3.9 eV. Sorted afterwards, those with a face that is said to be made neutral by a partly filled plane, or with a warning of a field, did no better than predicting no change, and those with a gap of over 6 eV were about 1.2 eV off. The work and the dipole are unchecked. About a fifth of the library was added after this comparison: most of its magnets, ordered alloys and semimetals, every crystal of over 24 atoms, and those with Pr, Nd or a noble gas.", "properties": {"valence offset": {"bar": "missed, with a mean error in a change of 0.92 eV, against a bar of 0.35 and 1.76 for predicting no change", "least_change_taken_as_resolved": "0.95 eV"}, "conduction offset": {"bar": "missed, with a mean error in a change of 0.70 eV, against a bar of 0.35 and 1.42 for predicting no change", "least_change_taken_as_resolved": "0.95 eV"}}}, "known_limit": "Our DFT code often warns that a k-mesh, which is shifted off Γ, lacks the crystal's symmetry. For 107 bulk crystals with that warning, the HSE06 gaps were within 0.1 eV of VASP's. Its effect on the slabs is untested.", "warnings": ["Nothing tests how far the two crystals would react in time, or whether this interface could be grown. Other faces, endings or oxygen contents can give very different values."], "caution": "Some of these results are doubtful; see the notes after them.", "substrate": {"formula": "TlI", "space_group": "Cmcm", "lattice_lengths_A": [4.593, 12.852, 5.215], "face": "(001)", "cells_in_the_ending": 1, "outer_planes_before_relaxing": "TlI, TlI at 2.6 Å", "on_the_relaxed_bare_face": "each element's outermost atom lies at a depth of 0.0 Å for I and 0.1 Å for Tl", "hse06_gap_eV": 2.14, "r2scan_rvv10_gap_without_spin_orbit_coupling_eV": 2.4, "spin_orbit_coupling_included": true, "bare_ionisation_energy_eV": 5.64, "bare_electron_affinity_eV": 3.5}, "film": {"formula": "Sc2Se3", "space_group": "Fddd", "lattice_lengths_A": [7.689, 10.84, 23.003], "face": "(001)", "cells_in_the_ending": 1, "outer_planes_before_relaxing": "ScSe₂, Sc₂Se₂ at 1.9 Å", "on_the_relaxed_bare_face": "each element's outermost atom lies at a depth of 0.0 Å for Se and 0.3 Å for Sc", "note": "The lattice lengths are the unstrained crystal's, and the bare levels the strained film's.", "hse06_gap_eV": 1.25, "r2scan_rvv10_gap_without_spin_orbit_coupling_eV": 0.9, "spin_orbit_coupling_included": true, "bare_ionisation_energy_eV": 5.54, "bare_electron_affinity_eV": 4.29}, "fit": "2 cells of Sc₂Se₃(001) on 3 of TlI(001), with [1-10] along [1-10], in 88.5 Å² and 122 atoms; the film is strained by +3.7% and +2.5% in the plane and −1.2% along its normal", "values": {"valence_offset_eV": 0.71, "conduction_offset_eV": -0.19, "work_of_separation_J_per_m2": 0.54, "shortest_distance_across_A": 2.95, "interface_dipole_eV": 0.6, "alignment": "straddling (type I), with the lower conduction edge in Sc₂Se₃ and the higher valence edge in Sc₂Se₃"}, "standard_errors": {}, "definitions": {"valence_offset_eV": "The film's valence edge less the substrate's.", "conduction_offset_eV": "The film's conduction edge less the substrate's.", "work_of_separation_J_per_m2": "The energy to part the interface into two relaxed slabs, with the film still strained.", "shortest_distance_across_A": "The shortest distance between an atom of the substrate and one of the film.", "interface_dipole_eV": "How far joining raises the film's levels against the substrate's, from where a common vacuum level puts them."}, "search": ["the learned potential PET-MAD, with D3's dispersion, relaxed 32 placings, and has a work of separation of 0.54 J/m² for this one", "TlI ends, before relaxing and in one cell of its face, in TlI, TlI at 2.6 Å", "Sc₂Se₃ ends, before relaxing and in one cell of its face, in ScSe₂, Sc₂Se₂ at 1.9 Å"], "other_endings": [], "bonding": "shortest distance across 2.95 Å (Sc–I, the film's atom first); contacts within 1.17 times their covalent radii and 0.7 Å of both atoms' shortest: Sc–I 3.4 per nm² at 2.95–3.03 Å, Se–Tl 3.4 per nm² at 2.97–3.04 Å", "structure": {"cell_A": [[-2.296, 6.426, 0.0], [-11.482, -6.426, 0.0], [0.0, 0.0, 53.76]], "symbols": "Tl I Tl I Tl I Tl I Tl I Tl I Tl I Tl I Tl I Tl I Tl I Tl I Tl I Tl I Tl I Tl I Tl I Tl I Tl I Tl I Tl I Sc Se Se Sc Se Se Sc Se Se Sc Sc Se Se Sc Se Se Sc Se Se Sc Sc Se Se Sc Se Se Sc Se Se Sc Sc Se Se Sc Se Se Sc Se Se Sc Sc Se Se Sc Se Se Sc Se Se Sc Sc Se Se Sc Se Se Sc Se Se Sc Sc Se Se Sc Se Se Sc Se Se Sc Sc Se Se Sc Se Se Sc Se Se Sc", "substrate_atoms": 42, "positions_from_the_learned_potential_A": [[-4.6, -1.48, 7.3], [-6.89, 1.53, 7.23], [-4.59, 1.31, 9.82], [-4.6, 4.62, 9.85], [-4.59, -1.35, 12.52], [-6.89, 1.75, 12.52], [-4.59, 1.35, 15.13], [-4.59, 4.67, 15.13], [-4.59, -1.35, 17.74], [-6.89, 1.75, 17.74], [-4.59, 1.14, 20.65], [-4.67, 5.07, 20.55], [-6.75, 3.2, 22.82], [-5.8, -0.32, 23.62], [-2.3, 4.95, 7.3], [-2.3, 1.53, 7.23], [-11.48, -5.12, 9.82], [-11.48, -1.81, 9.85], [-2.3, 5.07, 12.52], [-2.3, 1.75, 12.52], [-11.48, -5.07, 15.13], [-11.48, -1.75, 15.13], [-2.3, 5.07, 17.74], [-2.3, 1.75, 17.74], [-11.5, -4.89, 20.31], [-11.61, -1.57, 20.44], [-2.68, 5.94, 23.51], [-3.14, 2.6, 23.45], [-9.19, -1.48, 7.3], [-9.19, -4.9, 7.23], [-9.19, 1.31, 9.82], [-6.89, -1.81, 9.85], [-9.19, -1.35, 12.52], [-9.19, -4.67, 12.52], [-9.19, 1.35, 15.13], [-6.89, -1.75, 15.13], [-9.19, -1.35, 17.74], [-9.19, -4.67, 17.74], [-9.17, 1.25, 20.14], [-6.88, -1.84, 20.19], [-9.1, -1.24, 22.96], [-8.63, -4.58, 23.08], [-5.65, 4.46, 46.16], [-5.45, -0.48, 46.53], [-3.55, 2.98, 46.52], [-6.79, -1.97, 44.73], [-6.78, 2.82, 44.57], [-2.2, -0.33, 44.56], [-4.49, 1.25, 44.7], [-3.39, 2.94, 42.79], [-5.6, -0.45, 42.78], [-5.64, 4.46, 42.68], [-2.2, 4.46, 40.85], [-2.18, -0.44, 40.81], [-6.82, 2.93, 40.81], [-7.94, 1.24, 39.0], [-5.67, -0.4, 38.96], [-3.31, 2.89, 38.97], [-5.64, 4.46, 38.92], [-6.88, 2.85, 37.11], [-2.11, -0.36, 37.11], [-2.2, 4.46, 37.08], [-1.05, 1.25, 35.16], [-3.26, 2.86, 35.13], [-5.73, -0.37, 35.13], [-4.49, 1.24, 33.32], [-2.16, -0.32, 33.28], [-6.82, 2.81, 33.28], [-2.2, 4.45, 33.24], [-5.67, -0.28, 31.43], [-3.32, 2.77, 31.43], [-7.94, 1.24, 31.4], [-4.47, 1.23, 29.5], [-6.73, 2.76, 29.48], [-2.22, -0.28, 29.48], [-5.62, 4.44, 27.63], [-3.37, 2.83, 27.61], [-5.58, -0.35, 27.62], [-1.05, 1.28, 27.57], [-2.3, -0.35, 25.82], [-6.67, 2.79, 25.81], [-4.48, 1.23, 25.78], [-10.24, -1.96, 46.16], [-12.34, -0.48, 46.53], [-8.14, -3.45, 46.52], [-2.2, 4.46, 44.73], [-11.37, -3.61, 44.57], [-9.09, -0.33, 44.56], [-11.38, 1.25, 44.7], [-7.98, -3.49, 42.79], [-12.49, -0.45, 42.78], [-10.24, -1.97, 42.68], [-6.79, -1.97, 40.85], [-9.07, -0.44, 40.81], [-11.41, -3.49, 40.81], [-1.05, 1.24, 39.0], [-12.56, -0.4, 38.96], [-7.9, -3.53, 38.97], [-10.23, -1.97, 38.92], [-11.47, -3.58, 37.11], [-9.0, -0.36, 37.11], [-6.79, -1.97, 37.08], [-7.94, 1.25, 35.16], [-7.86, -3.57, 35.13], [-12.62, -0.37, 35.13], [-11.38, 1.24, 33.32], [-9.05, -0.32, 33.28], [-11.42, -3.61, 33.28], [-6.79, -1.97, 33.24], [-12.56, -0.28, 31.43], [-7.92, -3.65, 31.43], [-1.05, 1.24, 31.4], [-11.38, 1.25, 29.54], [-11.34, -3.65, 29.5], [-9.13, -0.28, 29.49], [-10.27, -1.97, 27.61], [-7.94, -3.54, 27.67], [-12.5, -0.33, 27.59], [-7.89, 1.22, 27.59], [-9.22, -0.29, 25.84], [-11.26, -3.64, 25.76], [-11.34, 1.34, 25.95]], "relaxed_positions_A": [[-4.6, -1.48, 7.3], [-6.89, 1.53, 7.23], [-4.59, 1.31, 9.82], [-4.6, 4.62, 9.85], [-4.59, -1.35, 12.52], [-6.89, 1.75, 12.52], [-4.59, 1.35, 15.13], [-4.59, 4.67, 15.13], [-4.59, -1.35, 17.74], [-6.89, 1.75, 17.74], [-4.59, 1.16, 20.66], [-4.67, 5.07, 20.54], [-6.8, 3.16, 22.8], [-5.78, -0.33, 23.59], [-2.3, 4.95, 7.3], [-2.3, 1.53, 7.23], [-11.48, -5.12, 9.82], [-11.48, -1.81, 9.85], [-2.3, 5.07, 12.52], [-2.3, 1.75, 12.52], [-11.48, -5.07, 15.13], [-11.48, -1.75, 15.13], [-2.3, 5.07, 17.74], [-2.3, 1.75, 17.74], [-11.49, -4.9, 20.35], [-11.6, -1.58, 20.4], [-2.76, 5.93, 23.46], [-3.13, 2.62, 23.42], [-9.19, -1.48, 7.3], [-9.19, -4.9, 7.23], [-9.19, 1.31, 9.82], [-6.89, -1.81, 9.85], [-9.19, -1.35, 12.52], [-9.19, -4.67, 12.52], [-9.19, 1.35, 15.13], [-6.89, -1.75, 15.13], [-9.19, -1.35, 17.74], [-9.19, -4.67, 17.74], [-9.16, 1.25, 20.16], [-6.89, -1.86, 20.15], [-9.09, -1.24, 22.94], [-8.66, -4.59, 23.05], [-5.63, 4.46, 46.15], [-5.44, -0.49, 46.51], [-3.53, 2.97, 46.51], [-6.78, -1.98, 44.71], [-6.77, 2.81, 44.55], [-2.19, -0.33, 44.55], [-4.48, 1.24, 44.68], [-3.38, 2.93, 42.78], [-5.59, -0.45, 42.77], [-5.63, 4.45, 42.67], [-2.19, 4.45, 40.83], [-2.17, -0.45, 40.8], [-6.81, 2.92, 40.8], [-7.93, 1.24, 38.99], [-5.66, -0.41, 38.95], [-3.3, 2.88, 38.95], [-5.63, 4.45, 38.91], [-6.87, 2.84, 37.1], [-2.1, -0.36, 37.1], [-2.19, 4.45, 37.07], [-1.04, 1.24, 35.15], [-3.25, 2.85, 35.12], [-5.72, -0.37, 35.12], [-4.48, 1.24, 33.31], [-2.15, -0.33, 33.27], [-6.81, 2.81, 33.27], [-2.19, 4.45, 33.23], [-5.66, -0.29, 31.42], [-3.31, 2.77, 31.42], [-7.93, 1.24, 31.38], [-4.47, 1.23, 29.5], [-6.73, 2.76, 29.47], [-2.22, -0.28, 29.46], [-5.62, 4.44, 27.63], [-3.37, 2.83, 27.59], [-5.57, -0.35, 27.6], [-1.03, 1.28, 27.55], [-2.3, -0.35, 25.79], [-6.65, 2.8, 25.79], [-4.46, 1.24, 25.78], [-10.23, -1.97, 46.15], [-12.33, -0.49, 46.51], [-8.13, -3.46, 46.51], [-2.19, 4.45, 44.71], [-11.36, -3.61, 44.55], [-9.08, -0.33, 44.55], [-11.37, 1.24, 44.68], [-7.97, -3.5, 42.78], [-12.48, -0.45, 42.77], [-10.23, -1.97, 42.67], [-6.78, -1.97, 40.83], [-9.05, -0.45, 40.8], [-11.4, -3.5, 40.8], [-1.04, 1.24, 38.99], [-12.55, -0.41, 38.95], [-7.89, -3.54, 38.95], [-10.22, -1.98, 38.91], [-11.46, -3.58, 37.1], [-8.99, -0.36, 37.1], [-6.78, -1.97, 37.07], [-7.93, 1.24, 35.15], [-7.85, -3.58, 35.12], [-12.61, -0.37, 35.12], [-11.37, 1.24, 33.31], [-9.04, -0.33, 33.27], [-11.4, -3.62, 33.27], [-6.78, -1.98, 33.23], [-12.55, -0.29, 31.42], [-7.91, -3.66, 31.42], [-1.04, 1.24, 31.38], [-11.38, 1.24, 29.54], [-11.33, -3.66, 29.48], [-9.13, -0.28, 29.47], [-10.26, -1.98, 27.61], [-7.94, -3.54, 27.65], [-12.5, -0.33, 27.57], [-7.89, 1.21, 27.58], [-9.22, -0.29, 25.82], [-11.25, -3.64, 25.74], [-11.34, 1.34, 25.94]], "largest_force_eV_per_A": 0.052}, "notes_on_the_results": {"warnings": ["The joined cell has rearranged, moving an atom of I in TlI by 2.4 Å, and another search could end elsewhere.", "The comparison with measurements had no search of the whole zone, and took every spin–orbit shift from r²SCAN, so it doesn't test how the edges of TlI are found here."]}, "run_times": ["structure search with the learned potential PET-MAD and D3 (122 atoms): 151 s on 16 vCPUs (AMD EPYC).", "r²SCAN+rVV10 potentials and edges of a bulk crystal in our DFT code, 2 runs (4 to 20 atoms): 6 to 9 s each on 16 vCPUs (AMD EPYC).", "HSE06 band edges of a bulk crystal in our DFT code (4 atoms): 13 s on 16 vCPUs (AMD EPYC).", "HSE06 band edges of a bulk crystal in our DFT code (20 atoms): 35 s on 60 vCPUs (AMD EPYC).", "r²SCAN+rVV10 relaxation of a slab in our DFT code, 3 runs (42 to 122 atoms): 82 to 281 s each on 16 vCPUs (AMD EPYC, Intel Xeon).", "r²SCAN+rVV10 single point of a slab in our DFT code, 3 runs (42 to 122 atoms): 28 to 401 s each on 16 vCPUs (AMD EPYC, Intel Xeon).", "HSE06 band edges of TlI, at listed points and over the zone, in our DFT code (4 atoms): 14 s on 16 vCPUs (Intel Xeon).", "HSE06 band edges of TlI over the zone, without and with spin–orbit coupling, each started from r²SCAN, in our DFT code (4 atoms): 87 s on 16 vCPUs (Intel Xeon).", "HSE06 band edges of Sc₂Se₃, at listed points and over the zone, in our DFT code (20 atoms): 71 s on 16 vCPUs (AMD EPYC)."]}